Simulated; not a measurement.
{"property": "how strain changes a point defect's energies", "host": "4H-SiC", "formula": "SiC", "defect": "Ni on a site of Si", "symbol": "Ni_Si", "method": "Plane-wave PAW DFT, in a supercell of 400 sites with one k-point at Γ, Gaussian smearing of 0.01 eV and no symmetry, at 0 K and without vibrations, dispersion or spin–orbit coupling. Each charge starts from its own lowest site, structure and spin, which a search of many sites, rebonded shapes and random moves had found in r²SCAN and HSE06, without strain. HSE06 relaxed the atoms to 0.005 eV/Å without strain, and to 0.01 at each strain of the series. DD-r²SCAN and r²SCAN each moved the atoms again, without strain. Each method has its own lattice and elastic constants, and its cutoff's middle is 390 eV in HSE06, 570 eV in DD-r²SCAN and 570 eV in r²SCAN. DD-r²SCAN is a dielectric-dependent global hybrid on r²SCAN, whose 15.1% of exact exchange is the inverse of r²SCAN's optical permittivity. G₀W₀ gives only the slope of the host's gap, on r²SCAN's orbitals and lattice and among 6×6×2 k-points. Each relaxed cell was searched for lower electronic states, with an open shell's net spin held. A strained one starts from the unstrained structure and magnetic order, so another form may come lower under strain. Dipoles come from the stress less the perfect supercell's, averaged over the defect's own symmetry. Charged formation energies have Kumagai and Oba's correction, with r²SCAN's static permittivity and its slope in the strain. Their dipoles take the band edge's own slope, in place of the program's estimated offset.", "known_error": "Against measurements, and as a share of their mean size, HSE06 missed the volumes of 12 dopants in Si, Ge, GaAs and diamond by 20% on average, the pressure shifts of 16 levels in Si, Ge, GaAs and InP by 19%, and the traceless dipoles of 6 defects in Si and diamond by 26%, with every clear sign right. Most of those levels' shifts are largely the band's own. No other host was checked, and so no oxide or nitride.", "definitions": "Strain and stress are positive in tension. The conventional cell's a lies along x and its b in the plane of x and y, and tensors are listed as xx, yy, zz, yz, xz and xy. The elastic dipole is minus the formation energy's slope in the strain, with the atoms' chemical potentials fixed. The relaxation volume is that energy's slope in the pressure, where 1 Å³ is 6.24 meV/GPa. It's the crystal's change of volume at a fixed number of sites. An atom's listed neighbours are only its nearest, and may leave out bonds that are over about a tenth longer. A charged defect's values depend on where its electrons go, and have the Fermi level tied to the valence band's top unless they name the conduction band. Where a strain splits either edge, dipoles and slopes take its mean, while the series takes the highest valence state and the lowest conduction one. Under biaxial strain the crystal is a film on the named plane with a free face, and under uniaxial stress a bar along the named direction with free sides, both by linear elasticity. Slopes are for the printed orientation under each equivalent plane or direction. The series takes at each sign the one that lowers the energy most, as if the defect could turn. Each charge is oriented and turned by itself, so the difference of two charges' printed slopes needn't be a level's. The values hold only for the printed form and its copies under the host's symmetry. Any form on an unlike site or along an unlike bond (basal instead of along c, or the reverse) wasn't strained, though it can lie close in energy and have slopes of the other sign.", "notes": ["By the search it can also take the charge +1, at which it wasn't strained.", "At a biaxial strain of +2% in HSE06, the charge 0 may have changed its form, as its energy is 41 meV lower than the stresses account for."], "host_crystal": {"space_group": "P6_3mc", "a_b_c_Å": {"HSE06": [3.073, 3.073, 10.056], "DD-r²SCAN": [3.069, 3.069, 10.048], "r²SCAN": [3.078, 3.078, 10.077]}, "volume_per_atom_Å3": {"HSE06": 10.28, "DD-r²SCAN": 10.25, "r²SCAN": 10.33}, "bulk_modulus_GPa": {"HSE06": 233, "DD-r²SCAN": 235, "r²SCAN": 227}, "elastic_constants_in_HSE06_GPa": {"C11": 528, "C12": 115, "C13": 58, "C33": 577, "C44": 171, "C66": 207}, "band_gap_eV": {"HSE06": 3.15, "DD-r²SCAN": 3.51, "r²SCAN": 2.61}, "gap_under_pressure_meV_per_GPa": {"HSE06": 2.4, "DD-r²SCAN": 3.0, "r²SCAN": 2.3, "G₀W₀": 4.4}, "dipole_to_add_per_unit_charge_for_the_conduction_band_in_HSE06_eV": [-2.6, -2.6, 6.7, 0.0, 0.0, 0.0]}, "states": [{"charge": 0, "net_spin_μB": 2, "structure_in_HSE06": {"point_group_within_0.04_Å": "m", "in_words": "One Ni has 4 C at 1.94 to 1.96 Å, and lies on a site of Si, which in the perfect crystal has 4 neighbours at a mean 1.89 Å. The largest moments, in μB, are 1.32 on Ni, 0.17 on C, 0.15 on C and 0.14 on C.", "nearest_atoms_Å": ["Ni 0.00 0.00 0.00", "C 1.61 -0.86 -0.67", "C -1.61 -0.86 -0.67", "C 0.00 1.84 -0.67", "C 0.00 0.03 1.96"]}, "Bader_charges_and_volumes_in_HSE06": "Ni +0.78 e and 10.1 Å³; the perfect host's C -2.87 e and 16.3 Å³; the perfect host's Si +2.87 e and 4.3 Å³", "elastic_dipole_eV": {"HSE06": [5.0, -2.5, 5.6, 0.6, 0.0, 0.0], "DD-r²SCAN": [5.0, -2.3, 5.6, 0.9, 0.0, 0.0], "r²SCAN": [5.0, -3.1, 5.0, -1.2, 0.0, 0.0]}, "relaxation_volume_Å3": {"HSE06": 1.9, "DD-r²SCAN": 1.9, "r²SCAN": 1.7}, "slopes_of_the_formation_energy": {"meV_per_%_of_biaxial_strain": {"(0 0 1)": {"HSE06": -13, "DD-r²SCAN": -17, "r²SCAN": -10}}, "meV_per_%_of_strain_under_uniaxial_stress": {"[1 0 0]": {"HSE06": -51, "DD-r²SCAN": -50, "r²SCAN": -52}, "[1 1 0], [0 1 0]": {"HSE06": 17, "DD-r²SCAN": 15, "r²SCAN": 20}}}}, {"charge": -1, "net_spin_μB": 3, "structure_in_HSE06": {"point_group_within_0.04_Å": "3m", "in_words": "One Ni has 4 C at 1.97 to 1.98 Å, and lies on a site of Si, which in the perfect crystal has 4 neighbours at a mean 1.89 Å. The largest moments, in μB, are 1.72 on Ni, 0.17 on C, 0.17 on C and 0.17 on C.", "nearest_atoms_Å": ["Ni 0.00 0.00 0.00", "C 1.61 -0.93 -0.65", "C 0.00 1.86 -0.65", "C -1.61 -0.93 -0.65", "C 0.00 0.00 1.98"]}, "Bader_charges_and_volumes_in_HSE06": "Ni +0.85 e and 10.1 Å³", "elastic_dipole_eV": {"HSE06": [3.0, 3.0, 7.4, 0.0, 0.0, 0.0], "DD-r²SCAN": [3.0, 3.0, 7.5, 0.0, 0.0, 0.0], "r²SCAN": [2.4, 2.4, 7.0, 0.0, 0.0, 0.0]}, "relaxation_volume_Å3": {"HSE06": 3.1, "DD-r²SCAN": 3.1, "r²SCAN": 2.8}, "relaxation_volume_with_the_Fermi_level_at_the_conduction_band_Å3": {"HSE06": 2.7, "DD-r²SCAN": 2.6, "r²SCAN": 2.5}, "slopes_of_the_formation_energy": {"meV_per_%_of_biaxial_strain": {"(0 0 1)": {"HSE06": -45, "DD-r²SCAN": -46, "r²SCAN": -36}}, "meV_per_%_of_strain_under_uniaxial_stress": {"[1 0 0], [1 1 0], [0 1 0]": {"HSE06": -18, "DD-r²SCAN": -19, "r²SCAN": -15}}}}, {"charge": -2, "net_spin_μB": 2, "structure_in_HSE06": {"point_group_within_0.04_Å": "3m", "in_words": "One Ni has 4 C at 2.01 to 2.03 Å, and lies on a site of Si, which in the perfect crystal has 4 neighbours at a mean 1.89 Å. The largest moments, in μB, are 1.52 on Ni.", "nearest_atoms_Å": ["Ni 0.00 0.00 0.00", "C 1.62 -0.94 -0.72", "C 0.00 1.88 -0.72", "C -1.62 -0.94 -0.72", "C 0.00 0.00 2.03"]}, "Bader_charges_and_volumes_in_HSE06": "Ni +0.79 e and 10.5 Å³", "elastic_dipole_eV": {"HSE06": [3.0, 3.0, 15.2, 0.0, 0.0, 0.0], "DD-r²SCAN": [3.2, 3.2, 15.5, 0.0, 0.0, 0.0], "r²SCAN": [1.3, 1.3, 14.7, 0.0, 0.0, 0.0]}, "relaxation_volume_Å3": {"HSE06": 4.9, "DD-r²SCAN": 5.0, "r²SCAN": 4.1}, "relaxation_volume_with_the_Fermi_level_at_the_conduction_band_Å3": {"HSE06": 4.2, "DD-r²SCAN": 4.0, "r²SCAN": 3.4}, "slopes_of_the_formation_energy": {"meV_per_%_of_biaxial_strain": {"(0 0 1)": {"HSE06": -30, "DD-r²SCAN": -35, "r²SCAN": 0}}, "meV_per_%_of_strain_under_uniaxial_stress": {"[1 0 0], [1 1 0], [0 1 0]": {"HSE06": -12, "DD-r²SCAN": -14, "r²SCAN": 0}}}}], "levels": [{"transition": "(0/-1)", "above_the_valence_band_eV": {"HSE06": 0.91, "DD-r²SCAN": 1.04, "r²SCAN": 0.83}, "growth_of_its_distance_from_the_valence_band_meV_per_GPa": {"HSE06": 8, "DD-r²SCAN": 7, "r²SCAN": 7}, "growth_of_its_distance_from_the_conduction_band_meV_per_GPa": {"HSE06": -5, "DD-r²SCAN": -4, "r²SCAN": -5}}, {"transition": "(-1/-2)", "above_the_valence_band_eV": {"HSE06": 2.3, "DD-r²SCAN": 2.46, "r²SCAN": 2.14}, "growth_of_its_distance_from_the_valence_band_meV_per_GPa": {"HSE06": 11, "DD-r²SCAN": 12, "r²SCAN": 8}, "growth_of_its_distance_from_the_conduction_band_meV_per_GPa": {"HSE06": -9, "DD-r²SCAN": -9, "r²SCAN": -6}}], "agreement_of_the_methods": "Each of the defect's volumes and slopes has 3 methods. Of the 16 that aren't close to zero, they agree on every sign, and their range is a median 20% of the largest size. They agree on the order of the charges' volumes.", "series_in_HSE06": {"hydrostatic_pressure": {"volume_change_%": [-1.5, 0.0, 1.5], "pressure_GPa": [3.6, 0.0, -3.38], "band_gap_eV": [3.154, 3.146, 3.137], "charge_0": {"change_in_formation_energy_meV": [40, 0, -41], "mean_distance_from_Ni_to_its_4_nearest_C_Å": [1.939, 1.952, 1.965]}, "charge_-1": {"change_in_formation_energy_meV": [67, 0, -67], "mean_distance_from_Ni_to_its_4_nearest_C_Å": [1.963, 1.974, 1.985]}, "charge_-2": {"change_in_formation_energy_meV": [107, 0, -106], "mean_distance_from_Ni_to_its_4_nearest_C_Å": [2.002, 2.015, 2.027]}, "(0/-1)_above_the_valence_band_eV": [0.936, 0.909, 0.883], "(-1/-2)_above_the_valence_band_eV": [2.344, 2.304, 2.264]}, "biaxial_strain_on_(0 0 1)": {"strain_%": [-2.0, -1.0, 0.0, 1.0, 2.0], "stress_GPa": [-13.71, -6.58, 0.0, 6.06, 11.62], "volume_change_per_unit_strain": 1.8, "band_gap_eV": [2.986, 3.073, 3.146, 3.145, 3.042], "rise_of_the_valence_top_beyond_its_mean_slope_meV": [14, 3, 0, 62, 158], "charge_0": {"change_in_formation_energy_meV": [-3, 6, 0, -24, -142], "mean_distance_from_Ni_to_its_4_nearest_C_Å": [1.921, 1.936, 1.952, 1.969, 1.981]}, "charge_-1": {"change_in_formation_energy_meV": [58, 37, 0, -110, -260], "mean_distance_from_Ni_to_its_4_nearest_C_Å": [1.947, 1.961, 1.974, 1.988, 2.002]}, "charge_-2": {"change_in_formation_energy_meV": [6, 17, 0, -159, -396], "mean_distance_from_Ni_to_its_4_nearest_C_Å": [1.984, 1.999, 2.015, 2.031, 2.047]}, "(0/-1)_above_the_valence_band_eV": [0.97, 0.94, 0.909, 0.823, 0.791], "(-1/-2)_above_the_valence_band_eV": [2.252, 2.283, 2.304, 2.254, 2.168]}, "uniaxial_stress_along_[1 0 0]_unless_another_is_named": {"strain_%": [-1.0, 0.0, 1.0], "stress_GPa": [-5.12, 0.0, 4.87], "volume_change_per_unit_strain": 0.71, "band_gap_eV": [3.04, 3.146, 3.068], "rise_of_the_valence_top_beyond_its_mean_slope_meV": [55, 0, 50], "charge_0": {"direction": ["[1 1 0]", null, "[1 0 0]"], "change_in_formation_energy_meV": [-51, 0, -53], "mean_distance_from_Ni_to_its_4_nearest_C_Å": [1.943, 1.952, 1.957]}, "charge_-1": {"change_in_formation_energy_meV": [-40, 0, -70], "mean_distance_from_Ni_to_its_4_nearest_C_Å": [1.969, 1.974, 1.98]}, "charge_-2": {"change_in_formation_energy_meV": [-101, 0, -114], "mean_distance_from_Ni_to_its_4_nearest_C_Å": [2.009, 2.015, 2.021]}, "(0/-1)_above_the_valence_band_eV": [0.92, 0.909, 0.893], "(-1/-2)_above_the_valence_band_eV": [2.242, 2.304, 2.259]}}, "run_times": ["HSE06 relaxation and search for lower states of the perfect supercell, in the DFT code (400 atoms): 36 s on one H200.", "HSE06 relaxation and search for lower states, in the DFT code, 4 runs (400 atoms): 37 to 96 s each on one H200.", "HSE06 relaxations and searches for lower states under strain of the perfect supercell, in the DFT code, 3 runs (400 atoms): 63 to 113 s each on one H200.", "HSE06 relaxations and searches for lower states under strain of the perfect supercell, in the DFT code (400 atoms): 61 s on one H100.", "HSE06 relaxations and searches for lower states under strain, in the DFT code, 3 runs (400 atoms): 240 to 347 s each on one H200.", "DD-r²SCAN relaxation and search for lower states of the perfect supercell, in the DFT code (400 atoms): 55 s on one H200.", "DD-r²SCAN relaxation and search for lower states, in the DFT code, 3 runs (400 atoms): 73 to 90 s each on one H200.", "r²SCAN relaxation and search for lower states of the perfect supercell, in the DFT code (400 atoms): 135 s on 16 vCPUs (AMD EPYC).", "r²SCAN relaxation and search for lower states, in the DFT code, 3 runs (400 atoms): 321 to 588 s each on 16 vCPUs (AMD EPYC, Intel Xeon)."]}